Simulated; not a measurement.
{"property": "local vibrational modes of a defect", "host": "monoclinic HfO₂", "formula": "HfO2", "defect": "Ti on a site of Hf paired with an interstitial N", "symbol": "Ti_Hf–N_i", "charge": "+2", "space_group_of_the_host": "P2_1/c", "series": ["Local modes of an interstitial N paired with another defect, in monoclinic HfO₂", "Local modes of Ti_Hf–N_i in monoclinic HfO₂, by charge", "Local modes of Ti_Hf–N_i(+2) across hosts"], "method": "Every value is calculated by DFT, and not measured, in the plane-wave PAW program VASP 6.6.1, and is in the meta-GGA r²SCAN unless it's under another method's name. The cell has 96 sites, on the lattice of r²SCAN in our DFT code, with one mean-value k-point, a cutoff of 500 eV and the PAW files Hf_sv_GW, N_GW_new, O_GW_new and Ti_sv_GW. Its charge has a uniform background, and its forces no correction for that. Each run began with a rough one in PBEsol, from neutral atoms, whose mismatch in charge can set off a BRMIX warning there. The form and spin that it starts from were the lowest at this charge in HSE06, in a search of many sites, shapes and spins in our DFT code, on an earlier build, in which this charge is stable for some Fermi levels. That leaves out states whose carrier spreads into the host's bands. Such a search misses a lower form in about 4% of cases. r²SCAN relaxed that start, and moved the light atom (N#1) by ±0.02 Å along three axes. The other force constants began as the perfect supercell's in r²SCAN, with guessed springs for new bonds. Those that a local mode needs were then calculated, by further moves along it, until at least 95% of it lay along calculated moves. That analysis is by our own code. To compare methods, the screened hybrid HSE06 and the GGAs PBEsol and RPBE were each set to relax the defect in that cell, and to move it there along the highest of those modes, up to three (only the highest of a degenerate set), allowing for a small change in their shape. All keep that one lattice. Each method's own would change its values. There is no dispersion term, spin–orbit coupling, temperature or zero-point expansion of the lattice.", "lab_check": "For modes of heavier atoms, r²SCAN passed a check against 45 measured lines in semiconductors, with none in an oxide. It found no mode for one. Its harmonic values of the rest were 2.0% off on average and 9% at worst, and its changes between defects in one host were 8% off, with the right sign in 269 of the 270 that were over 3%. HSE06 was about 2% off, and PBEsol and RPBE 3 to 4% too low. Over both H and heavier atoms, 45 isotope shifts were 4.6% off. Most of the measured lines were read in abstracts, reviews and tables, and no mode in a gap of the host's bands was among them.", "known_error": "In 95 defects in oxides, nitrides and other crystals with wide gaps, a cell of about twice this size changed local modes by 0.5% on average and 2.6% at most, but for one that relaxed otherwise. A 2×2×2 k-mesh changed those of about 120 defects by 0.2% on average and 3% at most. Harder PAW files at 950 eV changed 115 defects' modes by 0.5% on average and 7% at most. Moving every atom changed three defects' by at most 0.2%. A mode near a band's edge can count as local in one cell and not in another, and one can be missed if it's weakly localised, above all in a gap, or if it lies mostly on a displaced neighbour. Under 1,000 cm⁻¹ HSE06's values, which come from its forces, are now and then rough. ", "definitions": "A local mode here lies outside the perfect crystal's phonon bands (over 1% above their top, or in a gap and 2.5% clear of them), and has at least 30% of its kinetic energy on the light atoms and their neighbours. The defect's other atoms may have modes of their own, which are given apart, and only where they were calculated and lie over 2% above the bands. The point group is that of the atoms within about 3 Å of the defect, to 0.05 Å. Modes that it makes degenerate are given as one, at their mean, since the cell's shape and its k-points can split them, and can lower the point group too. Wavenumbers are harmonic unless they're called anharmonic, and are for each element's commonest isotope. Whether a mode shows in infrared absorption or Raman scattering isn't calculated. A light atom's force constants and own wavenumbers are with every other atom held, along its three principal axes, and aren't lines of a spectrum. Its quartiles are those of the wavenumbers among which its kinetic energy along that axis is shared once all atoms move. Inside the host's bands these are rough, since they rest mostly on the perfect crystal's force constants, and are no sharp lines. A small v is a vacancy.", "structure_in_r²SCAN": {"shape": "One Ti lies 0.36 Å from a 7-fold site of Hf, with 7 O at 1.89 to 2.22 Å and 1 N at 2.57 Å. One N lies between the sites, with 2 O at 1.36 to 1.37 Å, 3 Hf at 2.44 to 2.93 Å and 1 Ti at 2.57 Å. Those two atoms are 2.57 Å apart.", "point_group": "C1", "atoms_Å": {"N#1": "0.000 0.000 0.000", "O#2": "0.334 -0.872 -0.985", "O#3": "0.646 1.187 -0.247", "Hf#4": "-1.305 -0.382 2.027", "Ti#5": "2.322 0.012 -1.101", "Hf#6": "-0.983 -2.682 -0.482", "Hf#7": "-1.056 2.681 -0.553"}, "largest_force_left_eV/Å": 0.007}, "electrons_in_r²SCAN": {"net_spin_μB": 1, "moments_in_the_atoms'_spheres_μB": {"N#1": 0.56, "O#2": 0.11, "O#3": 0.1}, "least_gap_within_one_spin_at_the_k_point_eV": 2.21, "energies_of_other_net_spins_above_it_unrelaxed_eV": {"3 μB": 3.52}}, "top_of_the_host's_phonon_bands_in_r²SCAN": "820 cm⁻¹, from the force constants of a perfect cell of 144 sites. Those lack the long-range field of the longest longitudinal optical waves, which may lie higher, or in a gap. Without that field a gap among the optical bands can also close, and a mode in it then isn't listed.", "local_modes": [{"r²SCAN_wavenumber_cm⁻¹": 1097, "degeneracy": 1, "lies": "34% above the host's phonon bands", "shares_of_its_kinetic_energy": {"N#1": 0.62, "O#2": 0.24, "O#3": 0.14}, "moves_for_a_longest_of_1": {"N#1": "-0.59 -0.06 0.81", "O#2": "0.21 -0.26 -0.48", "O#3": "0.24 0.32 -0.19"}, "changes_of_bonds_with_those_moves": {"N#1–O#2": 1.26, "N#1–O#3": 0.89, "N#1–Hf#4": -1.0, "N#1–Ti#5": 0.9, "N#1–Hf#6": -0.12}, "isotopes_in_r²SCAN": [{"change": "¹⁵N in place of ¹⁴N at N#1", "wavenumber_cm⁻¹": 1075, "shift_cm⁻¹": -22.7}], "by_method_cm⁻¹": {"r²SCAN": 1097, "HSE06": 1174, "PBEsol": 1080, "RPBE": 1065}, "methods'_range_as_%_of_their_mean": 9.8}, {"r²SCAN_wavenumber_cm⁻¹": 932, "degeneracy": 1, "lies": "14% above the host's phonon bands", "motion": "N#1 moves to and fro between O#2 and O#3, lengthening one distance as it shortens the other: an asymmetric stretch.", "shares_of_its_kinetic_energy": {"N#1": 0.61, "O#3": 0.2, "O#2": 0.13}, "moves_for_a_longest_of_1": {"N#1": "-0.20 -0.96 -0.21", "O#2": "-0.07 0.32 0.27", "O#3": "0.25 0.46 -0.10", "Ti#5": "-0.01 -0.06 -0.02"}, "changes_of_bonds_with_those_moves": {"N#1–O#2": -1.13, "N#1–O#3": 1.42, "N#1–Ti#5": 0.1, "N#1–Hf#6": -1.0, "N#1–Hf#7": 0.77}, "isotopes_in_r²SCAN": [{"change": "¹⁵N in place of ¹⁴N at N#1", "wavenumber_cm⁻¹": 913, "shift_cm⁻¹": -19.0}], "by_method_cm⁻¹": {"r²SCAN": 932, "HSE06": 1041, "PBEsol": 942, "RPBE": 904}, "methods'_range_as_%_of_their_mean": 14.3}], "light_atoms_in_r²SCAN": [{"atom": "N#1", "neighbours_Å": {"O#2": 1.357, "O#3": 1.374, "Hf#4": 2.441, "Ti#5": 2.57, "Hf#6": 2.897, "Hf#7": 2.934}, "principal_axes": [{"axis": "0.59 0.08 -0.80", "force_constant_eV/Å²": 41.8, "own_wavenumber_cm⁻¹": 901, "quartiles_cm⁻¹": [370, 1100, 1100]}, {"axis": "-0.17 -0.96 -0.22", "force_constant_eV/Å²": 30.0, "own_wavenumber_cm⁻¹": 763, "quartiles_cm⁻¹": [320, 930, 930]}, {"axis": "0.79 -0.26 0.56", "force_constant_eV/Å²": 4.59, "own_wavenumber_cm⁻¹": 298, "quartiles_cm⁻¹": [220, 250, 320]}]}], "bonds_by_method_Å": {"mean from N#1 to O#2 and O#3": {"r²SCAN": 1.366, "HSE06": 1.346, "PBEsol": 1.362, "RPBE": 1.375}}, "host_crystal": {"primitive_cell_Å": ["5.1136 0.0000 -0.0068", "0.0000 5.1816 0.0000", "-0.8647 0.0000 5.2237"], "supercell_matrices": {"96 sites": [[0, 0, -2], [2, 0, 1], [-1, -2, 0]]}}, "run_times": ["r²SCAN relaxation, force constants and local modes, in VASP, in the small cell (97 atoms): 5,011 s on 32 vCPUs (AMD EPYC).", "HSE06 relaxation and displacements, in VASP, in the small cell (97 atoms): 11,221 s on 32 vCPUs (Intel Xeon).", "PBEsol relaxation and displacements, in VASP, in the small cell (97 atoms): 1,539 s on 32 vCPUs (AMD EPYC).", "RPBE relaxation and displacements, in VASP, in the small cell (97 atoms): 1,685 s on 32 vCPUs (AMD EPYC).", "r²SCAN single point at another spin, in VASP, in the small cell (97 atoms): 280 s on 32 vCPUs (Intel Xeon)."]}